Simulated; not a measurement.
{"formula": "Co5AuS8", "space_group": "F-43m", "property": "band gap", "method": {"name": "HSE06, without phonons or spin–orbit coupling", "program": "dft", "known_error": "In our tests HSE06 and r²SCAN disagreed on which magnets are half-metals, as on Co₂MnSi and Co₂FeSi, and we have no test of one spin's gap against measurement."}, "notes": ["HSE06 exaggerates a metal's splitting of the spins, and can make a half-metal of one that really has no such gap, or no moments.", "The calculation keeps the crystal's symmetry, so it could miss a gap that needs orbitals or charges to order, or atoms to pair.", "The remaining notes are on the crystal's structure and ground state.", "Without a U, r²SCAN can turn an insulating sulfide or selenide with moments into a metal, as r²SCAN did GaV₄S₈ in our tests, though most such metals had no gap in HSE06 either.", "r²SCAN can give a metal moments that are too large, or that the real one lacks, and can choose the wrong order."], "caution": "The crystal's structure or ground state is in some doubt; see the notes after the results.", "structure": {"cell": {"a": 9.559}, "sites": [["Au", "4a", 0, 0, 0], ["Co", "4c", 0.25, 0.25, 0.25], ["Co", "16e", 0.6257, 0.6257, 0.6257], ["S", "16e", 0.3865, 0.3865, 0.3865], ["S", "16e", 0.8572, 0.8572, 0.8572]], "relaxed_in": "r²SCAN", "starting_structure": "a guess, made by putting other elements into a known structure and scaling its cell"}, "values": {"band_gap_eV": 0.0, "gap_of_one_spin_eV": 1.66}, "ground_state": {"method": "r²SCAN", "program": "dft", "energy_above_hull_meV_per_atom": 40, "band_gap_eV": 0.0, "band_gap_with_spin_orbit_eV": 0.0, "magnetic_order": "ferromagnetic"}, "notes_on_the_results": {"notes": ["It is a half-metal in HSE06: the minority spin has a gap of 1.66 eV, with the Fermi level about 0.2 eV above the gap's lower edge.", "In r²SCAN it is a half-metal too.", "The remaining notes are on the crystal's structure and ground state.", "The Co ions lie on a symmetry axis and, by a rough count from the net moment, may have their d level partly filled. Uniform strains that split it led to no clearly lower state, but no run started from a Jahn–Teller distortion that alternates from ion to ion. So r²SCAN could have missed a gap that needs such a distortion, or an order of the orbitals or charges."]}, "run_times": {"this_property": ["HSE06 single point with band energies, 2 runs (14 atoms, 4×4×4 k-mesh, bands at 1 k-point, spin-polarised): 1.8 to 1.9 min each on 16 vCPUs (AMD EPYC).", "PBEsol+U single point, 2 runs (14 atoms, 16 k-points, spin-polarised): 11 s each on 4 vCPUs (AMD EPYC).", "PBEsol+U search for the lowest filling of the orbitals (14 atoms, 16 k-points, spin-polarised, light settings): 12 s on 4 vCPUs (AMD EPYC).", "Together these used 62 vCPU-minutes."]}}